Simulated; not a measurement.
{"formula": "FrY2F7", "space_group": "Cmmm", "property": "relaxed structure and formation energy", "method": {"name": "r²SCAN", "program": "dft", "known_error": "On oxides and halides in our tests, it missed measured formation enthalpies by 0.07 eV per atom and volumes by 1% on average."}, "notes": ["A learned potential took the relaxation's first steps, and DFT finished it. No distortion of lower symmetry was looked for, except any that an order of spins or orbitals brings, so the crystal may be unstable against one.", "The values with spin–orbit coupling rest on a further run, with no atom moved. All the others leave it out.", "The hull is built from a list of measured and predicted phases of these elements, in the same method. Most of those were relaxed by a learned potential and then loosely by DFT, which in a few left the potential's cell as it was.", "A label such as F1 counts that element's sites, in the structure's order.", "Our list of phases has no other structure of this formula, so none was compared.", "Nearly all the compounds of Fr from which the hull is built are copies of like elements' compounds, so a missing competing phase is likelier than usual.", "Francium has no stable isotope, so this crystal is radioactive.", "The gap of a halide in r²SCAN is typically 25 to 35% too narrow, by our tests.", "With spin–orbit coupling a gap in r²SCAN is usually too narrow, so it needn't be nearer the real one than the gap without."], "structure": {"cell": {"a": 6.999, "b": 11.664, "c": 4.405}, "sites": [["Fr", "2a", 0, 0, 0], ["Y", "4j", 0, 0.3093, 0.5], ["F", "2c", 0.5, 0, 0.5], ["F", "4i", 0, 0.3018, 0], ["F", "8q", 0.1887, 0.1505, 0.5]], "relaxed_in": "r²SCAN", "before_relaxation": {"source": "a guess, made by putting other elements into another crystal's structure, with its cell estimated from like compounds, by learned potentials and a fit to DFT's volumes", "space_group": "Cmmm", "cell": {"a": 7.062, "b": 11.614, "c": 4.426}, "sites": [["Fr", "2a", 0, 0, 0], ["Y", "4j", 0, 0.3079, 0.5], ["F", "2c", 0.5, 0, 0.5], ["F", "4i", 0, 0.2975, 0], ["F", "8q", 0.1892, 0.148, 0.5]]}}, "values": {"formation_energy_eV_per_atom": -4.176, "energy_above_hull_meV_per_atom": 0, "band_gap_eV": 7.27, "gap_is_direct": false, "least_direct_gap_eV": 7.43, "density_g_per_cm3": 4.93, "volume_Å3_per_atom": 17.98, "magnetic_order": "none", "formation_energy_with_spin_orbit_eV_per_atom": -4.176, "band_gap_with_spin_orbit_eV": 7.06, "least_direct_gap_with_spin_orbit_eV": 7.28, "dimensions_of_bonding": 3, "is_polar": false, "nearest_neighbours_Å": {"Y–F": 2.2, "Fr–F": 3.11}, "neighbours": {"Fr": "10 F (8 at 3.11 and 2 at 3.52 Å) [8 more F at 4.13 to 4.19 Å]", "Y": "7 F at 2.20 to 2.27 Å [YF₇ pentagonal bipyramid]", "F1": "2 Y at 2.22 Å (180° apart)", "F2": "2 Y at 2.20 Å (175° apart) and 1 Fr at 3.52 Å", "F3": "2 Y at 2.23 and 2.27 Å (113° apart) and 2 Fr at 3.11 Å"}, "shortest_distances_of_other_pairs_Å": {"Y–Y": 3.76}, "lowest_mixture_of_other_formulas": [{"formula": "FrY3F10", "space_group": "Fm-3m", "share_of_atoms": 0.875, "formation_energy_eV_per_atom": -4.265, "structure_is_by_analogy": true}, {"formula": "Fr3YF6", "space_group": "P2_1/c", "share_of_atoms": 0.125, "formation_energy_eV_per_atom": -3.511, "structure_is_by_analogy": true}], "energy_above_that_mixture_meV_per_atom": -5}, "notes_on_the_results": {"notes": ["Through its 7 F, Y shares edges with 2 Y, and corners with 3 Y. That count leaves out Fr.", "The formation energy is relative to bcc Fr (a calculated form, as the solid has never been made), hcp Y (ferromagnetic in r²SCAN, unlike the real metal; the moments lower that metal by about 40 meV per Y atom) and F₂ molecules.", "The relaxed crystal is itself among the listed phases, one built by analogy with a form of CsY₂F₇.", "No moments survive from a start with parallel spins.", "The band gap is indirect, from the zone-boundary point k = (0.5, 0.5, 0.5) to Γ. The least direct gap lies at Γ. Here k is in the reciprocal axes of the conventional cell."]}, "run_times": {"relaxation_and_ground_state": ["The learned potential PET-MAD, first guess at the structure, which DFT may not use (10 atoms): 11 s on 4 vCPUs (AMD EPYC).", "r²SCAN single point, 3 runs (10 atoms): from 11 s (45 k-points) to 40 s (48 k-points, spin-polarised) on 4 vCPUs (Intel Xeon), summing to 87 s.", "r²SCAN relaxation (10 atoms, 48 k-points, 5 steps): 44 s on 4 vCPUs (Intel Xeon).", "r²SCAN single point with band energies, 3 runs (10 atoms, 48 k-points): from 13 s (bands at 10 k-points) to 24 s (bands at 73 k-points) on 4 vCPUs (Intel Xeon), summing to 54 s.", "r²SCAN+SOC single point with band energies, 2 runs (10 atoms, 45 k-points): 20 s (bands at 11 k-points) and 56 s (with a search for the band edges over many further k-points) on 16 vCPUs.", "Together these used 33 vCPU-minutes."]}}